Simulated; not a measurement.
{"material": "Pa-3 MgTe₂(100) on P4₂/nmc HfO₂(001)", "family": "junctions of semiconductors and insulators", "design": {"substrate": "HfO2 P4_2/nmc", "film": "MgTe2", "fit": 1}, "method": "One abrupt interface between two stoichiometric slabs in vacuum, at 0 K, with the film strained to the substrate. Indices are on the axes of each space group's standard setting. Each crystal was relaxed beforehand in r²SCAN+rVV10 in VASP. The learned potential PET-MAD ranked its faces and endings, and with D3 chose the arrangement, and but for magnetic metals and some other magnets set the film's thinning and inner displacements and each slab's far face, which DFT holds as they are. r²SCAN+rVV10 in our DFT code (PAW, 480 eV, dipole correction) relaxed up to 6 Å on each side of the interface, and the same atoms of each slab alone, for up to three pairs of endings. The values are those of the pair with the highest work of separation less the cost of its two cuts, which is the potential's less what the bare slabs gain in DFT. Band edges are those of the unstrained bulk crystals in HSE06, plus any spin–orbit shift from r²SCAN in VASP, lined up by the atoms' potentials in each slab's middle, and followed to the interface along any field there.", "check_against_measurements": {"summary": "The valence offsets were compared with published measurements on 103 pairs, whatever face was measured, and the conduction offsets on 40, many of them derived from measured gaps. They were 0.91 and 0.93 eV off (root mean square). Half of the valence offsets were within 0.38 eV, but 19 missed by over 1 eV, and the worst by 3.9 eV. Sorted afterwards, those with a face that is said to be made neutral by a partly filled plane, or with a warning of a field, did no better than predicting no change, and those with a gap of over 6 eV were about 1.2 eV off. The work and the dipole are unchecked. About a fifth of the library was added after this comparison: most of its magnets, ordered alloys and semimetals, every crystal of over 24 atoms, and those with Pr, Nd or a noble gas.", "properties": {"valence offset": {"bar": "missed, with a mean error in a change of 0.92 eV, against a bar of 0.35 and 1.76 for predicting no change", "least_change_taken_as_resolved": "0.95 eV"}, "conduction offset": {"bar": "missed, with a mean error in a change of 0.70 eV, against a bar of 0.35 and 1.42 for predicting no change", "least_change_taken_as_resolved": "0.95 eV"}}}, "warnings": ["Nothing tests how far the two crystals would react in time, or whether this interface could be grown. Other faces, endings or oxygen contents can give very different values."], "substrate": {"formula": "HfO2", "space_group": "P4_2/nmc", "lattice_lengths_A": [3.564, 3.564, 5.152], "face": "(001)", "cells_in_the_ending": 1, "outer_planes_before_relaxing": "O, Hf at 1.0 Å, O at 2.1 Å, O at 2.6 Å", "on_the_relaxed_bare_face": "each element's outermost atom lies at a depth of 0.0 Å for O and 0.9 Å for Hf", "hse06_gap_eV": 6.3, "r2scan_rvv10_gap_without_spin_orbit_coupling_eV": 5.16, "spin_orbit_coupling_included": true, "bare_ionisation_energy_eV": 9.05, "bare_electron_affinity_eV": 2.75}, "film": {"formula": "MgTe2", "space_group": "Pa-3", "lattice_lengths_A": [7.043, 7.043, 7.043], "face": "(100)", "cells_in_the_ending": 1, "outer_planes_before_relaxing": "Te₂, Mg₂ at 0.8 Å, Te₂ at 1.6 Å", "on_the_relaxed_bare_face": "each element's outermost atom lies at a depth of 0.0 Å for Te and 1.1 Å for Mg", "note": "The lattice lengths are the unstrained crystal's, and the bare levels the strained film's.", "hse06_gap_eV": 1.74, "r2scan_rvv10_gap_without_spin_orbit_coupling_eV": 1.33, "spin_orbit_coupling_included": true, "bare_ionisation_energy_eV": 5.52, "bare_electron_affinity_eV": 3.78}, "fit": "1 cell of MgTe₂(100) on 4 of HfO₂(001), with [001] along [100], in 50.8 Å² and 126 atoms; the film is strained by +1.2% and +1.2% in the plane and −0.6% along its normal", "values": {"valence_offset_eV": 3.76, "conduction_offset_eV": -0.81, "work_of_separation_J_per_m2": 0.67, "shortest_distance_across_A": 2.05, "interface_dipole_eV": 0.23, "alignment": "straddling (type I), with the lower conduction edge in MgTe₂ and the higher valence edge in MgTe₂"}, "standard_errors": {}, "definitions": {"valence_offset_eV": "The film's valence edge less the substrate's.", "conduction_offset_eV": "The film's conduction edge less the substrate's.", "work_of_separation_J_per_m2": "The energy to part the interface into two relaxed slabs, with the film still strained.", "shortest_distance_across_A": "The shortest distance between an atom of the substrate and one of the film.", "interface_dipole_eV": "How far joining raises the film's levels against the substrate's, from where a common vacuum level puts them."}, "search": ["the learned potential PET-MAD, with D3's dispersion, relaxed 32 placings, and has a work of separation of 0.76 J/m² for this one", "HfO₂ ends, before relaxing and in one cell of its face, in O, Hf at 1.0 Å, O at 2.1 Å, O at 2.6 Å", "MgTe₂ ends, before relaxing and in one cell of its face, in Te₂, Mg₂ at 0.8 Å, Te₂ at 1.6 Å"], "other_endings": [], "bonding": "shortest distance across 2.05 Å (Mg–O, the film's atom first); contacts within 1.17 times their covalent radii and 0.7 Å of both atoms' shortest: Mg–O 3.9 per nm² at 2.05 Å, Te–Hf 3.9 per nm² at 3.00–3.02 Å", "structure": {"cell_A": [[7.128, 0.0, 0.0], [0.0, 7.128, 0.0], [0.0, 0.0, 56.0]], "symbols": "O Hf O O Hf O O Hf O O Hf O O Hf O O Hf O O Hf O O Hf O O Hf O O Hf O O Hf O O Hf O O Hf O O Hf O O Hf O O Hf O O Hf O O Hf O O Hf O O Hf O O Hf O O Hf O O Hf O O Hf O O Hf O O Hf O O Hf O O Hf O Te Te Mg Mg Te Te Te Te Mg Mg Te Te Te Te Mg Mg Te Te Te Te Mg Mg Te Te Te Te Mg Mg Te Te Te Te Mg Mg Te Te Te Te Mg Mg Te Te", "substrate_atoms": 84, "positions_from_the_learned_potential_A": [[1.76, 0.01, 7.03], [1.76, 1.79, 7.98], [7.11, 1.79, 8.91], [1.76, 0.01, 9.64], [7.1, 0.0, 10.61], [7.12, 1.78, 11.61], [1.78, 0.0, 12.21], [1.78, 1.78, 13.22], [0.0, 1.78, 14.26], [1.78, 0.0, 14.76], [0.0, 0.0, 15.8], [0.0, 1.78, 16.84], [1.78, 0.0, 17.34], [1.78, 1.78, 18.38], [0.02, 1.77, 19.47], [1.88, 0.04, 20.04], [7.1, 7.09, 20.88], [0.36, 1.62, 22.09], [2.17, 6.87, 22.8], [2.12, 1.67, 23.47], [0.55, 1.44, 24.79], [1.76, 3.57, 7.03], [1.76, 5.35, 7.98], [7.11, 5.36, 8.91], [1.76, 3.57, 9.64], [7.1, 3.56, 10.61], [7.12, 5.35, 11.61], [1.78, 3.56, 12.21], [1.78, 5.35, 13.22], [0.0, 5.35, 14.26], [1.78, 3.56, 14.76], [0.0, 3.56, 15.8], [0.0, 5.35, 16.84], [1.78, 3.56, 17.34], [1.78, 5.35, 18.38], [7.12, 5.64, 19.3], [1.69, 3.71, 20.02], [0.02, 3.39, 21.12], [7.03, 5.3, 21.81], [1.93, 3.61, 22.8], [2.21, 5.23, 23.91], [0.28, 5.5, 24.45], [5.32, 0.01, 7.03], [5.32, 1.79, 7.98], [3.54, 1.79, 8.91], [5.33, 0.01, 9.64], [3.54, 0.0, 10.61], [3.56, 1.78, 11.61], [5.35, 0.0, 12.21], [5.35, 1.78, 13.22], [3.56, 1.78, 14.26], [5.35, 0.0, 14.76], [3.56, 0.0, 15.8], [3.56, 1.78, 16.84], [5.35, 0.0, 17.34], [5.35, 1.78, 18.38], [3.55, 2.09, 19.29], [5.26, 0.14, 20.0], [3.59, 6.94, 21.11], [3.47, 1.74, 21.81], [5.5, 0.07, 22.71], [5.78, 1.66, 23.92], [3.83, 1.63, 24.45], [5.32, 3.57, 7.03], [5.32, 5.35, 7.98], [3.54, 5.36, 8.91], [5.33, 3.57, 9.64], [3.54, 3.56, 10.61], [3.56, 5.35, 11.61], [5.35, 3.56, 12.21], [5.35, 5.35, 13.22], [3.56, 5.35, 14.26], [5.35, 3.56, 14.76], [3.56, 3.56, 15.8], [3.56, 5.35, 16.84], [5.35, 3.56, 17.34], [5.35, 5.35, 18.38], [3.58, 5.32, 19.48], [5.44, 3.59, 20.06], [3.53, 3.52, 20.88], [3.93, 5.16, 22.1], [5.78, 3.34, 22.93], [5.71, 5.31, 23.48], [4.12, 5.44, 24.8], [3.49, 0.74, 48.96], [7.05, 6.0, 48.97], [4.4, 5.3, 47.92], [0.83, 1.44, 47.92], [5.16, 2.4, 47.48], [1.6, 4.34, 47.48], [1.72, 0.76, 45.34], [5.29, 5.98, 45.34], [0.91, 5.11, 44.66], [4.48, 1.63, 44.66], [0.07, 2.39, 43.84], [3.64, 4.35, 43.84], [3.64, 0.78, 41.91], [0.07, 5.96, 41.92], [4.44, 5.15, 41.13], [0.88, 1.59, 41.12], [5.25, 2.39, 40.34], [1.68, 4.34, 40.34], [1.68, 0.78, 38.41], [5.25, 5.95, 38.41], [0.88, 5.15, 37.63], [4.45, 1.58, 37.62], [0.07, 2.39, 36.84], [3.64, 4.35, 36.84], [3.64, 0.78, 34.91], [0.07, 5.96, 34.92], [4.44, 5.15, 34.13], [0.88, 1.59, 34.13], [5.25, 2.39, 33.34], [1.68, 4.34, 33.34], [1.68, 0.78, 31.41], [5.25, 5.95, 31.42], [0.84, 5.12, 30.61], [4.4, 1.62, 30.6], [0.05, 2.28, 29.76], [3.61, 4.45, 29.79], [3.59, 0.82, 27.82], [0.04, 5.96, 27.82], [4.39, 5.39, 26.79], [0.83, 1.39, 26.79], [5.42, 2.67, 26.81], [1.83, 4.11, 26.74]], "relaxed_positions_A": [[1.76, 0.01, 7.03], [1.76, 1.79, 7.98], [7.11, 1.79, 8.91], [1.76, 0.01, 9.64], [7.1, 0.0, 10.61], [7.12, 1.78, 11.61], [1.78, 0.0, 12.21], [1.78, 1.78, 13.22], [0.0, 1.78, 14.26], [1.78, 0.0, 14.76], [0.0, 0.0, 15.8], [0.0, 1.78, 16.84], [1.78, 0.0, 17.34], [1.78, 1.78, 18.38], [0.02, 1.77, 19.45], [1.88, 0.04, 20.03], [7.09, 7.1, 20.89], [0.36, 1.62, 22.06], [2.17, 6.89, 22.79], [2.11, 1.68, 23.48], [0.55, 1.42, 24.78], [1.76, 3.57, 7.03], [1.76, 5.35, 7.98], [7.11, 5.36, 8.91], [1.76, 3.57, 9.64], [7.1, 3.56, 10.61], [7.12, 5.35, 11.61], [1.78, 3.56, 12.21], [1.78, 5.35, 13.22], [0.0, 5.35, 14.26], [1.78, 3.56, 14.76], [0.0, 3.56, 15.8], [0.0, 5.35, 16.84], [1.78, 3.56, 17.34], [1.78, 5.35, 18.38], [7.12, 5.64, 19.28], [1.68, 3.71, 20.0], [0.02, 3.4, 21.13], [7.02, 5.31, 21.78], [1.91, 3.63, 22.78], [2.19, 5.24, 23.91], [0.27, 5.56, 24.4], [5.32, 0.01, 7.03], [5.32, 1.79, 7.98], [3.54, 1.79, 8.91], [5.33, 0.01, 9.64], [3.54, 0.0, 10.61], [3.56, 1.78, 11.61], [5.35, 0.0, 12.21], [5.35, 1.78, 13.22], [3.56, 1.78, 14.26], [5.35, 0.0, 14.76], [3.56, 0.0, 15.8], [3.56, 1.78, 16.84], [5.35, 0.0, 17.34], [5.35, 1.78, 18.38], [3.55, 2.1, 19.27], [5.26, 0.14, 19.98], [3.59, 6.96, 21.13], [3.46, 1.76, 21.78], [5.49, 0.08, 22.67], [5.77, 1.66, 23.92], [3.82, 1.6, 24.41], [5.32, 3.57, 7.03], [5.32, 5.35, 7.98], [3.54, 5.36, 8.91], [5.33, 3.57, 9.64], [3.54, 3.56, 10.61], [3.56, 5.35, 11.61], [5.35, 3.56, 12.21], [5.35, 5.35, 13.22], [3.56, 5.35, 14.26], [5.35, 3.56, 14.76], [3.56, 3.56, 15.8], [3.56, 5.35, 16.84], [5.35, 3.56, 17.34], [5.35, 5.35, 18.38], [3.58, 5.32, 19.45], [5.44, 3.59, 20.05], [3.53, 3.53, 20.88], [3.93, 5.16, 22.07], [5.78, 3.34, 22.92], [5.69, 5.32, 23.49], [4.12, 5.47, 24.78], [3.53, 0.74, 48.96], [7.09, 5.99, 48.97], [4.45, 5.29, 47.92], [0.88, 1.44, 47.92], [5.21, 2.4, 47.48], [1.64, 4.34, 47.48], [1.77, 0.76, 45.34], [5.33, 5.98, 45.34], [0.95, 5.1, 44.66], [4.52, 1.63, 44.66], [0.12, 2.39, 43.84], [3.68, 4.34, 43.84], [3.68, 0.78, 41.91], [0.12, 5.95, 41.92], [4.48, 5.15, 41.13], [0.92, 1.58, 41.12], [5.3, 2.39, 40.34], [1.72, 4.34, 40.34], [1.73, 0.78, 38.41], [5.29, 5.95, 38.41], [0.92, 5.15, 37.63], [4.49, 1.58, 37.62], [0.12, 2.39, 36.84], [3.68, 4.34, 36.84], [3.68, 0.78, 34.91], [0.12, 5.95, 34.92], [4.48, 5.15, 34.13], [0.92, 1.58, 34.13], [5.3, 2.39, 33.34], [1.72, 4.34, 33.34], [1.73, 0.78, 31.41], [5.29, 5.95, 31.42], [0.9, 5.12, 30.64], [4.46, 1.62, 30.64], [0.11, 2.28, 29.75], [3.67, 4.45, 29.77], [3.59, 0.83, 27.79], [0.03, 5.95, 27.8], [4.38, 5.38, 26.82], [0.83, 1.39, 26.81], [5.41, 2.66, 26.75], [1.82, 4.13, 26.68]], "largest_force_eV_per_A": 0.055}, "run_times": ["structure search with the learned potential PET-MAD and D3 (126 atoms): 466 s on 16 vCPUs (AMD EPYC).", "r²SCAN+rVV10 potentials and edges of a bulk crystal in our DFT code, 2 runs (6 to 12 atoms): 4 to 6 s each on 16 vCPUs (AMD EPYC).", "HSE06 band edges of a bulk crystal in our DFT code, 2 runs (6 to 12 atoms): 7 to 18 s each on 16 vCPUs (AMD EPYC).", "r²SCAN+rVV10 relaxation of a slab in our DFT code, 3 runs (42 to 126 atoms): 52 to 513 s each on 16 vCPUs (Intel Xeon).", "r²SCAN+rVV10 single point of a slab in our DFT code, 3 runs (42 to 126 atoms): 107 to 298 s each on 16 vCPUs (Intel Xeon)."]}